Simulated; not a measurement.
{"formula": "K2LaAtO6", "space_group": "Fm-3m", "property": "orbital make-up of the electronic states", "method": {"name": "r²SCAN, with Löwdin's projections of the states", "program": "our DFT code", "known_error": "In our tests on 61 crystals, our DFT code and VASP agreed within 0.05 eV on a centre and 1 point on a share nine times in ten, but another choice of orbitals often changes a share by 10 to 60% of itself, and typically moves a centre by 0.1 eV, or by 0.3 for an early metal's d and 0.7 for a metal's p."}, "notes": ["Our DFT code projects the states on free atoms' orbitals, made orthogonal by Löwdin's method, and our own script averages over energy, so counts and shares are approximate.", "A shell's centre is the mean energy of the middle 80% of its filled states, over all its element's atoms, and its marks are the means around their 10% and 90% points. Its count includes its share of the bonds, so a formally empty shell has one too.", "What a shell has below the lowest energy that is counted, as in the 2s bands of N, O and F, is left out, so its count can be short.", "Energies are from the valence-band top, and states are counted down to −12 eV, or −17 for K 3p. A shell may have gaps between its marks, so its centre is a mean and needn't be a level. Weight in a distant band can pull a mark far out, and the centre too.", "The shares of the highest filled and the lowest empty state are means over any states that are degenerate with them. Those within 0.3 eV can differ, since a flatter band nearby can outweigh that state.", "The rest of the states lies in shells that aren't named, such as most elements' outer s, or in no orbital, as between the atoms. Most metals' empty p shells aren't projected on, so their neighbours' counts and shares take in part of that weight.", "The d shell of La is wide enough to take in part of the neighbours' states, so its weight in the filled states can be too high.", "The f shell of La is empty in the free atom, so its count is mixed in from other states, and its weight in the filled states depends much on the projection.", "These states are calculated without spin–orbit coupling, which would split At 6p.", "The remaining notes are on the crystal's structure and ground state.", "Nearly all the compounds of At from which the hull is built are copies of like elements' compounds, so a missing competing phase is likelier than usual.", "Spin–orbit coupling, left out unless a result names it, is strong in At. In our r²SCAN tests it raised four astatides' formation energies by 0.2 eV per At atom, lowered KAtF₄'s by as much, and narrowed the astatides' gaps by up to 0.9 eV.", "The gap in r²SCAN is typically 20 to 30% too narrow, by our tests."], "structure": {"cell": {"a": 8.691}, "sites": [["K", "8c", 0.25, 0.25, 0.25], ["La", "4a", 0, 0, 0], ["At", "4b", 0.5, 0.5, 0.5], ["O", "24e", 0.2708, 0, 0]], "relaxed_in": "r²SCAN", "starting_structure": "a guess, made by putting other elements into another crystal's structure, with its cell estimated from like compounds, by learned potentials and a fit to DFT's volumes"}, "values": {"filled_shells": {"K 3p": {"electrons_per_atom": 6.0, "centre_eV": -11.66, "lower_mark_eV": -11.7, "upper_mark_eV": -11.6}, "La 5d": {"electrons_per_atom": 1.3, "centre_eV": -2.48, "lower_mark_eV": -6.9, "upper_mark_eV": -1.1}, "La 4f": {"electrons_per_atom": 0.3, "centre_eV": -1.5, "lower_mark_eV": -4.3, "upper_mark_eV": -0.5}, "At 6p": {"electrons_per_atom": 1.5, "centre_eV": -4.99, "lower_mark_eV": -5.5, "upper_mark_eV": -4.3}, "O 2p": {"electrons_per_atom": 4.9, "centre_eV": -1.57, "lower_mark_eV": -4.2, "upper_mark_eV": -0.3}}, "shares_within_0.3_eV_of_the_valence_band_top_percent": {"O 2p": 98, "La 4f": 1, "the rest": 1}, "shares_within_0.3_eV_of_the_conduction_band_bottom_percent": {"O 2p": 60, "La 5d": 11, "La 4f": 1, "the rest": 28}, "shares_of_the_highest_filled_state_percent": {"O 2p": 99, "the rest": 1}, "shares_of_the_lowest_empty_state_percent": {"O 2p": 59, "La 5d": 13, "the rest": 28}}, "ground_state": {"method": "r²SCAN", "program": "our DFT code", "energy_above_hull_meV_per_atom": 0, "magnetic_order": "none"}, "notes_on_the_results": {"notes": ["The highest energy at which K 3p holds most of the states is −11.41 eV, with no empty range between that and the next filled states."]}, "run_times": {"this_property": ["Our DFT code, r²SCAN single point with density of states (10 atoms, 5×5×5 k-mesh, 11×11×11 k-mesh for the density of states): 4 s on 16 vCPUs (AMD EPYC)."]}}